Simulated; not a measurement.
{"series": "Thermal ALD on tetragonal WSi₂(112) from WO2Cl2", "what_changes": "the co-reactant", "about": "These values are gathered from the members' own records, and the series may have further members that aren't given here. A pair of members is compared in the methods that have both. The methods disagree on it if two put it in opposite orders, each by more than any stated margin, and it's otherwise too close to tell if one is within that margin. Signs are counted likewise. A percentage is null where the mean size is within the margin. Agreement between methods doesn't show that they're right.", "quantities": [{"quantity": "the lowest temperature at which the film grows, limited or not, in K", "methods_and_checks": ["Our own mean-field simulations of thermal ALD on one face of the film, every 25 °C from 50 to 650 °C, with rate constants from plane-wave DFT: rev-vdW-DF2's structures and vibrations, and each functional's single points. Doses are 10 Pa of the precursor for 2 s and 100 Pa of each co-reactant for 10 s. optB88-vdW is close kin to rev-vdW-DF2, and RPBE has no dispersion, which can give a molecule a false barrier to landing. The model has only the film's own surface and buries free carbon only where a quantity says so, so it can miss the decomposition that ends a real window. It assumes that by-products never return, so that an uphill cycle can run, that a dose of Si or B limits itself, and that just one layer of a compound film can react in a cycle, and mixes freely. It also assumes that H and a co-reactant's own species don't crowd the precursor's, though in DFT's layers they do. Many windows rest on that, so a note gives rev-vdW-DF2's value with shared crowding where it differs. Each cycle has its own list of steps, whose choice can change a carbon-bearing precursor's growth hundreds of times, and decide whether there is any. A full layer can jam, since a step's products need their whole size in it, which can give a false lack of growth. Growth can be very sensitive to those sizes: making one residue 7% smaller cut one cycle's a hundredfold, and giving fragments that differ only in H their own sizes, in place of one, moved some onsets by over 200 K, in several functionals alike. Growth counts as the film's where it's near its composition, the precursor doesn't go on depositing with its residues, and no one foreign solid stays favoured, with over one atom a nm² of its foreign elements on the face, through all the doses (in unlimited growth, the precursor's) of the last cycle, or of most of the last ones where they swing. One usually is after some dose, so a real film may be impure. Growth doesn't count as self-limited where a longer dose of the precursor, or of a co-reactant with Al or Zn, was found to raise the deposit steeply, to several layers. All four functionals put every checked deposition from a halide, a carbonyl or RuO4 too far uphill, by about half of its enthalpy's mean size, so a lack of growth, or etching, may be false even where they agree. This model missed our pass mark against published processes (70% of each outcome right, and temperatures within 50 K, better than guessing their median and 75% in order). So did an earlier version, whose cases guided its changes. It ran at its own doses, on flat faces, and is fitted to no case, but wasn't built blind to any. Growth counted, self-limited or not, at any temperature that the paper tried, unless one foreign solid stayed favoured. The figures are rev-vdW-DF2's. Its new cases are too few for a pass. Of 6 processes that grew the metal, it grew it in 3, but all of those are just old cases with one more dose. In 6 that grew an oxide or a nitride, it grew no metal, but nothing else either. For 7 precursors, its temperatures of decomposition were a mean 219 K from the published ones (42% of the absolute temperature; +162 K with its sign), or 120 K (23%; +40 K) if their carbon can become graphite, against 85 K for guessing their median. Many of the published ones are only upper bounds, and one is disputed. On the old cases, which are no test of the changes, it grew the metal in 19 of the 24 that did (RPBE in 4, and rev-vdW-DF2 in 2 if every adsorbate crowds every other), and wrongly in 3 of the 11 that didn't. It was off by 78 K (16%; +58 K) in 18 lowest reported temperatures of growth, against 47 K for guessing, and by 267 K (50%; +255 K) in 8 of decomposition, or 126 K (24%; +37 K) with graphite, against 86 K. Temperatures outside 50 to 650 °C count as those ends, and without graphite 9 of the 15 precursors didn't decompose below 650 °C. Most of the processes that grew the metal burn the ligands of Ru, Rh or Ir, and none confirms the model's growth from a chloride, or of a silicide or an aluminide. The model also missed our pass mark on published processes for Co, Cu, Ni, Pt, W and four nitrides, with no silicide or aluminide among them. They were listed beforehand, but the model was then changed after runs on closely related cycles, and a few weren't calculated. In rev-vdW-DF2 it grew the metal in 13 of 15 that did (7 if every adsorbate crowds every other, and 4 in RPBE), though two of those were only a Cu precursor's own decomposition. The count stayed at 13 until more of nitrogen's steps were added, which made it 14, but that came after these results had been seen, so the gain is no test. It grew the metal in just 2 of 12 more that had been set aside as poorer tests. It grew a conducting nitride in 2 of 10 that did, and only from 450 °C. Of 28 that gave an oxide, another nitride or nothing, it wrongly grew the conductor in 11 (4 with that crowding), and nothing in 14. With O₂ or O₃ as the only co-reactant, all 12 processes of Co, Cu, Ni and W really gave oxides, but it gave the metal in 7. It was off by a mean 122 K (23% of the absolute temperature; +89 K with its sign) in 11 lowest reported temperatures of growth, most of all on the nitrides, against 79 K for guessing their median. In 11 temperatures of decomposition, many only bounds and none on Cu or Ni, it was off by 264 K (51%; +264 K), or 135 K (26%; +84 K) with graphite, against 66 K. Those figures count as 650 °C the 2 that didn't grow below that, and the 7 that didn't decompose (1 with graphite)."], "members": [{"member": "Si2H6", "note": "None up to 923 K in rev-vdW-DF2, r²SCAN+rVV10 and optB88-vdW. The cycles already deposit from 848 K in rev-vdW-DF2 (solid SiO2) and 848 K in optB88-vdW (solid SiO2), and only the favouring of that solid keeps this from counting. How much of it would form wasn't calculated. SiO leaves as fast as its vapour pressure in the model allows at 550 to 650 °C in rev-vdW-DF2; 550 to 650 °C in optB88-vdW; 425 to 500 °C in RPBE. That rate is an upper bound, and the pressure can be several powers of ten off, so any etching, onset or end of growth there is unsure. In rev-vdW-DF2 WO2Cl2's dose is over 10,000 times its vapour pressure at 50 °C, so it would probably just condense there. The model doesn't let it, so any growth there may be false. Near or below the simulated amounts of O* and Si*, DFT's layers rebuild the face or react, so their saturation is unsure, and a real face may go on reacting.", "RPBE": 923.0}, {"member": "Si3H8", "note": "None up to 923 K in rev-vdW-DF2, r²SCAN+rVV10, optB88-vdW and RPBE. The cycles already deposit from 848 K in rev-vdW-DF2 (solid SiO2) and 848 K in optB88-vdW (solid SiO2), and only the favouring of that solid keeps this from counting. How much of it would form wasn't calculated. SiO leaves as fast as its vapour pressure in the model allows at 550 to 650 °C in rev-vdW-DF2; 550 to 650 °C in optB88-vdW; 425 °C in RPBE. That rate is an upper bound, and the pressure can be several powers of ten off, so any etching, onset or end of growth there is unsure. In rev-vdW-DF2 WO2Cl2's dose is over 10,000 times its vapour pressure at 50 °C, so it would probably just condense there. The model doesn't let it, so any growth there may be false. Near or below the simulated amounts of O*, DFT's layers rebuild the face or react, so their saturation is unsure, and a real face may go on reacting."}, {"member": "SiCl4 and then H2", "note": "None up to 923 K in rev-vdW-DF2, r²SCAN+rVV10, optB88-vdW and RPBE. SiO leaves as fast as its vapour pressure in the model allows at 550 °C in rev-vdW-DF2; 600 to 650 °C in optB88-vdW; 425 °C in RPBE. That rate is an upper bound, and the pressure can be several powers of ten off, so any etching, onset or end of growth there is unsure. In rev-vdW-DF2 WO2Cl2's dose is over 10,000 times its vapour pressure at 50 °C, so it would probably just condense there. The model doesn't let it, so any growth there may be false. Near or below the simulated amounts of O*, DFT's layers rebuild the face or react, so their saturation is unsure, and a real face may go on reacting."}, {"member": "SiH2Cl2", "note": "None up to 923 K in rev-vdW-DF2, r²SCAN+rVV10, optB88-vdW and RPBE. The cycles already deposit from 848 K in rev-vdW-DF2 (solid SiO2) and 848 K in optB88-vdW (solid SiO2), and only the favouring of that solid keeps this from counting. How much of it would form wasn't calculated. SiO leaves as fast as its vapour pressure in the model allows at 550 to 650 °C in rev-vdW-DF2; 550 to 650 °C in optB88-vdW; 425 °C in RPBE. That rate is an upper bound, and the pressure can be several powers of ten off, so any etching, onset or end of growth there is unsure. In rev-vdW-DF2 WO2Cl2's dose is over 10,000 times its vapour pressure at 50 °C, so it would probably just condense there. The model doesn't let it, so any growth there may be false. Near or below the simulated amounts of O*, DFT's layers rebuild the face or react, so their saturation is unsure, and a real face may go on reacting."}, {"member": "SiH2I2", "note": "None up to 923 K in rev-vdW-DF2, r²SCAN+rVV10, optB88-vdW and RPBE. The cycles already deposit from 848 K in rev-vdW-DF2 (solid SiO2) and 848 K in optB88-vdW (solid SiO2), and only the favouring of that solid keeps this from counting. How much of it would form wasn't calculated. SiO leaves as fast as its vapour pressure in the model allows at 550 to 650 °C in rev-vdW-DF2; 550 to 650 °C in optB88-vdW; 425 °C in RPBE. That rate is an upper bound, and the pressure can be several powers of ten off, so any etching, onset or end of growth there is unsure. In rev-vdW-DF2 WO2Cl2's dose is over 10,000 times its vapour pressure at 50 °C, so it would probably just condense there. The model doesn't let it, so any growth there may be false. Near or below the simulated amounts of I* and O*, DFT's layers rebuild the face or react, so their saturation is unsure, and a real face may go on reacting."}, {"member": "SiH3CH3", "note": "None up to 923 K in r²SCAN+rVV10, optB88-vdW and RPBE. The cycles already deposit from 848 K in rev-vdW-DF2 (solid SiO2) and 848 K in optB88-vdW (solid SiO2), and only the favouring of that solid keeps this from counting. How much of it would form wasn't calculated. SiO leaves as fast as its vapour pressure in the model allows at 550 to 650 °C in rev-vdW-DF2; 550 to 650 °C in optB88-vdW; 425 to 475 °C in RPBE. That rate is an upper bound, and the pressure can be several powers of ten off, so any etching, onset or end of growth there is unsure. In rev-vdW-DF2 WO2Cl2's dose is over 10,000 times its vapour pressure at 50 °C, so it would probably just condense there. The model doesn't let it, so any growth there may be false. At 400 °C in r²SCAN+rVV10 the cycles don't settle, but swing, and their mean is given. Such swings need the model's uniform layer, and may not be real. Near or below the simulated amounts of O* and Si*, DFT's layers rebuild the face or react, so their saturation is unsure, and a real face may go on reacting.", "rev-vdW-DF2": 923.0}, {"member": "SiH3Cl", "note": "None up to 923 K in rev-vdW-DF2, r²SCAN+rVV10, optB88-vdW and RPBE. The cycles already deposit from 848 K in rev-vdW-DF2 (solid SiO2) and 848 K in optB88-vdW (solid SiO2), and only the favouring of that solid keeps this from counting. How much of it would form wasn't calculated. SiO leaves as fast as its vapour pressure in the model allows at 550 to 650 °C in rev-vdW-DF2; 550 to 650 °C in optB88-vdW; 425 to 500 °C in RPBE. That rate is an upper bound, and the pressure can be several powers of ten off, so any etching, onset or end of growth there is unsure. In rev-vdW-DF2 WO2Cl2's dose is over 10,000 times its vapour pressure at 50 °C, so it would probably just condense there. The model doesn't let it, so any growth there may be false. Near or below the simulated amounts of O* and Si*, DFT's layers rebuild the face or react, so their saturation is unsure, and a real face may go on reacting."}, {"member": "SiH3N(CH3)2", "note": "None up to 923 K in r²SCAN+rVV10, optB88-vdW and RPBE. With shared crowding, none. The cycles already deposit from 848 K in rev-vdW-DF2 (solid SiO2) and 848 K in optB88-vdW (solid SiO2), and only the favouring of that solid keeps this from counting. How much of it would form wasn't calculated. SiO leaves as fast as its vapour pressure in the model allows at 550 to 650 °C in rev-vdW-DF2; 550 to 650 °C in optB88-vdW; 425 to 450 °C in RPBE. That rate is an upper bound, and the pressure can be several powers of ten off, so any etching, onset or end of growth there is unsure. In rev-vdW-DF2 WO2Cl2's dose is over 10,000 times its vapour pressure at 50 °C, so it would probably just condense there. The model doesn't let it, so any growth there may be false. Near or below the simulated amounts of O* and Si*, DFT's layers rebuild the face or react, so their saturation is unsure, and a real face may go on reacting.", "rev-vdW-DF2": 923.0}, {"member": "SiH4", "note": "None up to 923 K in rev-vdW-DF2, r²SCAN+rVV10, optB88-vdW and RPBE. The cycles already deposit from 848 K in rev-vdW-DF2 (solid SiO2) and 848 K in optB88-vdW (solid SiO2), and only the favouring of that solid keeps this from counting. How much of it would form wasn't calculated. SiO leaves as fast as its vapour pressure in the model allows at 550 to 650 °C in rev-vdW-DF2; 550 to 650 °C in optB88-vdW; 425 to 475 °C in RPBE. That rate is an upper bound, and the pressure can be several powers of ten off, so any etching, onset or end of growth there is unsure. In rev-vdW-DF2 WO2Cl2's dose is over 10,000 times its vapour pressure at 50 °C, so it would probably just condense there. The model doesn't let it, so any growth there may be false. Near or below the simulated amounts of O* and Si*, DFT's layers rebuild the face or react, so their saturation is unsure, and a real face may go on reacting."}, {"member": "SiH4 and then H2", "note": "None up to 923 K in r²SCAN+rVV10 and RPBE. The cycles already deposit from 848 K in rev-vdW-DF2 (solid SiO2) and 848 K in optB88-vdW (solid SiO2), and only the favouring of that solid keeps this from counting. How much of it would form wasn't calculated. SiO leaves as fast as its vapour pressure in the model allows at 550 to 650 °C in rev-vdW-DF2; 550 to 650 °C in optB88-vdW; 425 to 475 °C in RPBE. That rate is an upper bound, and the pressure can be several powers of ten off, so any etching, onset or end of growth there is unsure. In rev-vdW-DF2 WO2Cl2's dose is over 10,000 times its vapour pressure at 50 °C, so it would probably just condense there. The model doesn't let it, so any growth there may be false. Near or below the simulated amounts of O* and Si*, DFT's layers rebuild the face or react, so their saturation is unsure, and a real face may go on reacting.", "rev-vdW-DF2": 923.0, "optB88-vdW": 923.0}, {"member": "SiHCl3 and then H2", "note": "None up to 923 K in rev-vdW-DF2, r²SCAN+rVV10, optB88-vdW and RPBE. SiO leaves as fast as its vapour pressure in the model allows at 550 °C in rev-vdW-DF2; 600 to 650 °C in optB88-vdW; 425 °C in RPBE. That rate is an upper bound, and the pressure can be several powers of ten off, so any etching, onset or end of growth there is unsure. In rev-vdW-DF2 WO2Cl2's dose is over 10,000 times its vapour pressure at 50 °C, so it would probably just condense there. The model doesn't let it, so any growth there may be false. Near or below the simulated amounts of O*, DFT's layers rebuild the face or react, so their saturation is unsure, and a real face may go on reacting."}]}, {"quantity": "the width of the film's window of self-limited growth up to 400 °C, in K (25 for each temperature in it)", "methods_and_checks": ["Our own mean-field simulations of thermal ALD on one face of the film, every 25 °C from 50 to 650 °C, with rate constants from plane-wave DFT: rev-vdW-DF2's structures and vibrations, and each functional's single points. Doses are 10 Pa of the precursor for 2 s and 100 Pa of each co-reactant for 10 s. optB88-vdW is close kin to rev-vdW-DF2, and RPBE has no dispersion, which can give a molecule a false barrier to landing. The model has only the film's own surface and buries free carbon only where a quantity says so, so it can miss the decomposition that ends a real window. It assumes that by-products never return, so that an uphill cycle can run, that a dose of Si or B limits itself, and that just one layer of a compound film can react in a cycle, and mixes freely. It also assumes that H and a co-reactant's own species don't crowd the precursor's, though in DFT's layers they do. Many windows rest on that, so a note gives rev-vdW-DF2's value with shared crowding where it differs. Each cycle has its own list of steps, whose choice can change a carbon-bearing precursor's growth hundreds of times, and decide whether there is any. A full layer can jam, since a step's products need their whole size in it, which can give a false lack of growth. Growth can be very sensitive to those sizes: making one residue 7% smaller cut one cycle's a hundredfold, and giving fragments that differ only in H their own sizes, in place of one, moved some onsets by over 200 K, in several functionals alike. Growth counts as the film's where it's near its composition, the precursor doesn't go on depositing with its residues, and no one foreign solid stays favoured, with over one atom a nm² of its foreign elements on the face, through all the doses (in unlimited growth, the precursor's) of the last cycle, or of most of the last ones where they swing. One usually is after some dose, so a real film may be impure. Growth doesn't count as self-limited where a longer dose of the precursor, or of a co-reactant with Al or Zn, was found to raise the deposit steeply, to several layers. All four functionals put every checked deposition from a halide, a carbonyl or RuO4 too far uphill, by about half of its enthalpy's mean size, so a lack of growth, or etching, may be false even where they agree. This model missed our pass mark against published processes (70% of each outcome right, and temperatures within 50 K, better than guessing their median and 75% in order). So did an earlier version, whose cases guided its changes. It ran at its own doses, on flat faces, and is fitted to no case, but wasn't built blind to any. Growth counted, self-limited or not, at any temperature that the paper tried, unless one foreign solid stayed favoured. The figures are rev-vdW-DF2's. Its new cases are too few for a pass. Of 6 processes that grew the metal, it grew it in 3, but all of those are just old cases with one more dose. In 6 that grew an oxide or a nitride, it grew no metal, but nothing else either. For 7 precursors, its temperatures of decomposition were a mean 219 K from the published ones (42% of the absolute temperature; +162 K with its sign), or 120 K (23%; +40 K) if their carbon can become graphite, against 85 K for guessing their median. Many of the published ones are only upper bounds, and one is disputed. On the old cases, which are no test of the changes, it grew the metal in 19 of the 24 that did (RPBE in 4, and rev-vdW-DF2 in 2 if every adsorbate crowds every other), and wrongly in 3 of the 11 that didn't. It was off by 78 K (16%; +58 K) in 18 lowest reported temperatures of growth, against 47 K for guessing, and by 267 K (50%; +255 K) in 8 of decomposition, or 126 K (24%; +37 K) with graphite, against 86 K. Temperatures outside 50 to 650 °C count as those ends, and without graphite 9 of the 15 precursors didn't decompose below 650 °C. Most of the processes that grew the metal burn the ligands of Ru, Rh or Ir, and none confirms the model's growth from a chloride, or of a silicide or an aluminide. The model also missed our pass mark on published processes for Co, Cu, Ni, Pt, W and four nitrides, with no silicide or aluminide among them. They were listed beforehand, but the model was then changed after runs on closely related cycles, and a few weren't calculated. In rev-vdW-DF2 it grew the metal in 13 of 15 that did (7 if every adsorbate crowds every other, and 4 in RPBE), though two of those were only a Cu precursor's own decomposition. The count stayed at 13 until more of nitrogen's steps were added, which made it 14, but that came after these results had been seen, so the gain is no test. It grew the metal in just 2 of 12 more that had been set aside as poorer tests. It grew a conducting nitride in 2 of 10 that did, and only from 450 °C. Of 28 that gave an oxide, another nitride or nothing, it wrongly grew the conductor in 11 (4 with that crowding), and nothing in 14. With O₂ or O₃ as the only co-reactant, all 12 processes of Co, Cu, Ni and W really gave oxides, but it gave the metal in 7. It was off by a mean 122 K (23% of the absolute temperature; +89 K with its sign) in 11 lowest reported temperatures of growth, most of all on the nitrides, against 79 K for guessing their median. In 11 temperatures of decomposition, many only bounds and none on Cu or Ni, it was off by 264 K (51%; +264 K), or 135 K (26%; +84 K) with graphite, against 66 K. Those figures count as 650 °C the 2 that didn't grow below that, and the 7 that didn't decompose (1 with graphite)."], "members": [{"member": "Si2H6", "note": "SiO leaves as fast as its vapour pressure in the model allows at 550 to 650 °C in rev-vdW-DF2; 550 to 650 °C in optB88-vdW; 425 to 500 °C in RPBE. That rate is an upper bound, and the pressure can be several powers of ten off, so any etching, onset or end of growth there is unsure. In rev-vdW-DF2 WO2Cl2's dose is over 10,000 times its vapour pressure at 50 °C, so it would probably just condense there. The model doesn't let it, so any growth there may be false. Near or below the simulated amounts of O* and Si*, DFT's layers rebuild the face or react, so their saturation is unsure, and a real face may go on reacting.", "rev-vdW-DF2": 0.0, "r²SCAN+rVV10": 0.0, "optB88-vdW": 0.0, "RPBE": 0.0}, {"member": "Si3H8", "note": "SiO leaves as fast as its vapour pressure in the model allows at 550 to 650 °C in rev-vdW-DF2; 550 to 650 °C in optB88-vdW; 425 °C in RPBE. That rate is an upper bound, and the pressure can be several powers of ten off, so any etching, onset or end of growth there is unsure. In rev-vdW-DF2 WO2Cl2's dose is over 10,000 times its vapour pressure at 50 °C, so it would probably just condense there. The model doesn't let it, so any growth there may be false. Near or below the simulated amounts of O*, DFT's layers rebuild the face or react, so their saturation is unsure, and a real face may go on reacting.", "rev-vdW-DF2": 0.0, "r²SCAN+rVV10": 0.0, "optB88-vdW": 0.0, "RPBE": 0.0}, {"member": "SiCl4 and then H2", "note": "SiO leaves as fast as its vapour pressure in the model allows at 550 °C in rev-vdW-DF2; 600 to 650 °C in optB88-vdW; 425 °C in RPBE. That rate is an upper bound, and the pressure can be several powers of ten off, so any etching, onset or end of growth there is unsure. In rev-vdW-DF2 WO2Cl2's dose is over 10,000 times its vapour pressure at 50 °C, so it would probably just condense there. The model doesn't let it, so any growth there may be false. Near or below the simulated amounts of O*, DFT's layers rebuild the face or react, so their saturation is unsure, and a real face may go on reacting.", "rev-vdW-DF2": 0.0, "r²SCAN+rVV10": 0.0, "optB88-vdW": 0.0, "RPBE": 0.0}, {"member": "SiH2Cl2", "note": "SiO leaves as fast as its vapour pressure in the model allows at 550 to 650 °C in rev-vdW-DF2; 550 to 650 °C in optB88-vdW; 425 °C in RPBE. That rate is an upper bound, and the pressure can be several powers of ten off, so any etching, onset or end of growth there is unsure. In rev-vdW-DF2 WO2Cl2's dose is over 10,000 times its vapour pressure at 50 °C, so it would probably just condense there. The model doesn't let it, so any growth there may be false. Near or below the simulated amounts of O*, DFT's layers rebuild the face or react, so their saturation is unsure, and a real face may go on reacting.", "rev-vdW-DF2": 0.0, "r²SCAN+rVV10": 0.0, "optB88-vdW": 0.0, "RPBE": 0.0}, {"member": "SiH2I2", "note": "SiO leaves as fast as its vapour pressure in the model allows at 550 to 650 °C in rev-vdW-DF2; 550 to 650 °C in optB88-vdW; 425 °C in RPBE. That rate is an upper bound, and the pressure can be several powers of ten off, so any etching, onset or end of growth there is unsure. In rev-vdW-DF2 WO2Cl2's dose is over 10,000 times its vapour pressure at 50 °C, so it would probably just condense there. The model doesn't let it, so any growth there may be false. Near or below the simulated amounts of I* and O*, DFT's layers rebuild the face or react, so their saturation is unsure, and a real face may go on reacting.", "rev-vdW-DF2": 0.0, "r²SCAN+rVV10": 0.0, "optB88-vdW": 0.0, "RPBE": 0.0}, {"member": "SiH3CH3", "note": "SiO leaves as fast as its vapour pressure in the model allows at 550 to 650 °C in rev-vdW-DF2; 550 to 650 °C in optB88-vdW; 425 to 475 °C in RPBE. That rate is an upper bound, and the pressure can be several powers of ten off, so any etching, onset or end of growth there is unsure. In rev-vdW-DF2 WO2Cl2's dose is over 10,000 times its vapour pressure at 50 °C, so it would probably just condense there. The model doesn't let it, so any growth there may be false. At 400 °C in r²SCAN+rVV10 the cycles don't settle, but swing, and their mean is given. Such swings need the model's uniform layer, and may not be real. Near or below the simulated amounts of O* and Si*, DFT's layers rebuild the face or react, so their saturation is unsure, and a real face may go on reacting.", "rev-vdW-DF2": 0.0, "r²SCAN+rVV10": 0.0, "optB88-vdW": 0.0, "RPBE": 0.0}, {"member": "SiH3Cl", "note": "SiO leaves as fast as its vapour pressure in the model allows at 550 to 650 °C in rev-vdW-DF2; 550 to 650 °C in optB88-vdW; 425 to 500 °C in RPBE. That rate is an upper bound, and the pressure can be several powers of ten off, so any etching, onset or end of growth there is unsure. In rev-vdW-DF2 WO2Cl2's dose is over 10,000 times its vapour pressure at 50 °C, so it would probably just condense there. The model doesn't let it, so any growth there may be false. Near or below the simulated amounts of O* and Si*, DFT's layers rebuild the face or react, so their saturation is unsure, and a real face may go on reacting.", "rev-vdW-DF2": 0.0, "r²SCAN+rVV10": 0.0, "optB88-vdW": 0.0, "RPBE": 0.0}, {"member": "SiH3N(CH3)2", "note": "SiO leaves as fast as its vapour pressure in the model allows at 550 to 650 °C in rev-vdW-DF2; 550 to 650 °C in optB88-vdW; 425 to 450 °C in RPBE. That rate is an upper bound, and the pressure can be several powers of ten off, so any etching, onset or end of growth there is unsure. In rev-vdW-DF2 WO2Cl2's dose is over 10,000 times its vapour pressure at 50 °C, so it would probably just condense there. The model doesn't let it, so any growth there may be false. Near or below the simulated amounts of O* and Si*, DFT's layers rebuild the face or react, so their saturation is unsure, and a real face may go on reacting.", "rev-vdW-DF2": 0.0, "r²SCAN+rVV10": 0.0, "optB88-vdW": 0.0, "RPBE": 0.0}, {"member": "SiH4", "note": "SiO leaves as fast as its vapour pressure in the model allows at 550 to 650 °C in rev-vdW-DF2; 550 to 650 °C in optB88-vdW; 425 to 475 °C in RPBE. That rate is an upper bound, and the pressure can be several powers of ten off, so any etching, onset or end of growth there is unsure. In rev-vdW-DF2 WO2Cl2's dose is over 10,000 times its vapour pressure at 50 °C, so it would probably just condense there. The model doesn't let it, so any growth there may be false. Near or below the simulated amounts of O* and Si*, DFT's layers rebuild the face or react, so their saturation is unsure, and a real face may go on reacting.", "rev-vdW-DF2": 0.0, "r²SCAN+rVV10": 0.0, "optB88-vdW": 0.0, "RPBE": 0.0}, {"member": "SiH4 and then H2", "note": "SiO leaves as fast as its vapour pressure in the model allows at 550 to 650 °C in rev-vdW-DF2; 550 to 650 °C in optB88-vdW; 425 to 475 °C in RPBE. That rate is an upper bound, and the pressure can be several powers of ten off, so any etching, onset or end of growth there is unsure. In rev-vdW-DF2 WO2Cl2's dose is over 10,000 times its vapour pressure at 50 °C, so it would probably just condense there. The model doesn't let it, so any growth there may be false. Near or below the simulated amounts of O* and Si*, DFT's layers rebuild the face or react, so their saturation is unsure, and a real face may go on reacting.", "rev-vdW-DF2": 0.0, "r²SCAN+rVV10": 0.0, "optB88-vdW": 0.0, "RPBE": 0.0}, {"member": "SiHCl3 and then H2", "note": "SiO leaves as fast as its vapour pressure in the model allows at 550 °C in rev-vdW-DF2; 600 to 650 °C in optB88-vdW; 425 °C in RPBE. That rate is an upper bound, and the pressure can be several powers of ten off, so any etching, onset or end of growth there is unsure. In rev-vdW-DF2 WO2Cl2's dose is over 10,000 times its vapour pressure at 50 °C, so it would probably just condense there. The model doesn't let it, so any growth there may be false. Near or below the simulated amounts of O*, DFT's layers rebuild the face or react, so their saturation is unsure, and a real face may go on reacting.", "rev-vdW-DF2": 0.0, "r²SCAN+rVV10": 0.0, "optB88-vdW": 0.0, "RPBE": 0.0}], "agreement": {"margin": 25.0, "all methods but RPBE": {"on_each_member's_sign": {"agree": 0, "disagree": 0, "too_close_to_tell": 11}, "on_each_pair's_order": {"agree": 0, "disagree": 0, "too_close_to_tell": 55}}, "all methods": {"on_each_member's_sign": {"agree": 0, "disagree": 0, "too_close_to_tell": 11}, "on_each_pair's_order": {"agree": 0, "disagree": 0, "too_close_to_tell": 55}}, "r²SCAN+rVV10 against rev-vdW-DF2": {"on_each_member's_sign": {"agree": 0, "disagree": 0, "too_close_to_tell": 11}, "on_each_pair's_order": {"agree": 0, "disagree": 0, "too_close_to_tell": 55}, "mean_difference": 0.0, "mean_absolute_difference_as_percent_of_the_mean_size": null, "mean_absolute_difference_in_changes_between_members_as_percent_of_their_mean_size": null}, "optB88-vdW against rev-vdW-DF2": {"on_each_member's_sign": {"agree": 0, "disagree": 0, "too_close_to_tell": 11}, "on_each_pair's_order": {"agree": 0, "disagree": 0, "too_close_to_tell": 55}, "mean_difference": 0.0, "mean_absolute_difference_as_percent_of_the_mean_size": null, "mean_absolute_difference_in_changes_between_members_as_percent_of_their_mean_size": null}, "RPBE against rev-vdW-DF2": {"on_each_member's_sign": {"agree": 0, "disagree": 0, "too_close_to_tell": 11}, "on_each_pair's_order": {"agree": 0, "disagree": 0, "too_close_to_tell": 55}, "mean_difference": 0.0, "mean_absolute_difference_as_percent_of_the_mean_size": null, "mean_absolute_difference_in_changes_between_members_as_percent_of_their_mean_size": null}}}]}